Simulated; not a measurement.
{"formula": "RuAsPo", "space_group": "P2_1/c", "property": "orbital make-up of the electronic states", "method": {"name": "r²SCAN, with Löwdin's projections of the states", "program": "our DFT code", "known_error": "In our tests on 61 crystals, our DFT code and VASP agreed within 0.05 eV on a centre and 1 point on a share nine times in ten, but another choice of orbitals often changes a share by 10 to 60% of itself, and typically moves a centre by 0.1 eV, or by 0.3 for an early metal's d and 0.7 for a metal's p."}, "notes": ["Our DFT code projects the states on free atoms' orbitals, made orthogonal by Löwdin's method, and our own script averages over energy, so counts and shares are approximate.", "A shell's centre is the mean energy of the middle 80% of its filled states, over all its element's atoms, and its marks are the means around their 10% and 90% points. Its count includes its share of the bonds, so a formally empty shell has one too.", "Energies are from the valence-band top, and states are counted down to −12 eV, or −17 for As 4s, As 4p and Po 6p. A shell may have gaps between its marks, so its centre is a mean and needn't be a level. Weight in a distant band can pull a mark far out, and the centre too.", "The shares of the highest filled and the lowest empty state are means over any states that are degenerate with them. Those within 0.3 eV can differ, since a flatter band nearby can outweigh that state.", "The rest of the states lies in shells that aren't named, such as most elements' outer s, or in no orbital, as between the atoms. Most metals' empty p shells aren't projected on, so their neighbours' counts and shares take in part of that weight.", "These states are calculated without spin–orbit coupling, which would split Po 6p.", "The remaining notes are on the crystal's structure and ground state.", "Nearly all the compounds of Po from which the hull is built are copies of like elements' compounds, so a missing competing phase is likelier than usual."], "caution": "The crystal's structure or ground state is in some doubt; see the notes after the results.", "values": {"filled_shells": {"Ru 4d": {"electrons_per_atom": 7.4, "centre_eV": -2.17, "lower_mark_eV": -4.6, "upper_mark_eV": -0.6}, "As 4s": {"electrons_per_atom": 1.7, "centre_eV": -10.95, "lower_mark_eV": -12.2, "upper_mark_eV": -7.4}, "As 4p": {"electrons_per_atom": 3.3, "centre_eV": -3.38, "lower_mark_eV": -5.6, "upper_mark_eV": -1.0}, "Po 6p": {"electrons_per_atom": 3.9, "centre_eV": -3.16, "lower_mark_eV": -5.9, "upper_mark_eV": -0.7}}, "shares_within_0.3_eV_of_the_valence_band_top_percent": {"Ru 4d": 55, "Po 6p": 27, "As 4p": 14, "As 4s": 1, "the rest": 3}, "shares_within_0.3_eV_of_the_conduction_band_bottom_percent": {"Ru 4d": 58, "Po 6p": 12, "As 4p": 12, "As 4s": 9, "the rest": 9}, "shares_of_the_highest_filled_state_percent": {"Ru 4d": 48, "Po 6p": 38, "As 4p": 10, "the rest": 3}, "shares_of_the_lowest_empty_state_percent": {"Ru 4d": 63, "Po 6p": 11, "As 4s": 11, "As 4p": 7, "the rest": 8}}, "structure": {"cell": {"a": 6.558, "b": 6.448, "c": 6.565, "beta": 113.48}, "sites": [["Ru", "4e", 0.2063, 0.0157, 0.2029], ["As", "4e", 0.1403, 0.1473, 0.8352], ["Po", "4e", 0.3447, 0.6253, 0.1376]], "relaxed_in": "r²SCAN", "starting_structure": "a guess, made by putting other elements into another crystal's structure, with its cell estimated from like compounds, by learned potentials and a fit to DFT's volumes"}, "ground_state": {"method": "r²SCAN", "program": "our DFT code", "energy_above_hull_meV_per_atom": 0, "magnetic_order": "none"}, "notes_on_the_results": {"notes": ["The remaining notes are on the crystal's structure and ground state.", "Spin–orbit coupling narrows the gap in r²SCAN little, if at all. In our tests on such compounds of Pb, Bi or Po, that gap was typically 20 to 30% narrower than HSE06's, which may itself be too wide."]}, "run_times": {"this_property": ["Our DFT code, r²SCAN single point with density of states (12 atoms, 5×5×5 k-mesh, 9×9×9 k-mesh for the density of states): 59 s on 16 vCPUs (Intel Xeon)."]}}